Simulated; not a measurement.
{"title": "Electromigration barriers: the Al interstitial in Al4Ca", "crystal": {"formula": "Al4Ca", "structure": "space group I4/mmm", "space group": "I4/mmm (139)", "r²SCAN conventional cell's edges in Å, and its angles": [4.333, 4.333, 11.192, 90.0, 90.0, 90.0]}, "method": "Plane-wave PAW DFT in our DFT code, in a periodic cell of 125 sites, at the perfect crystal's lattice at 0 K, with no spin–orbit coupling or zero-point energy. The learned potential PET-MAD proposed the starting structures, and gives none of the values. Structures and vibrations are r²SCAN's, without spin, with 0.25 eV of Gaussian smearing and k-points about 0.21 Å⁻¹ apart. Energies are single points on an interpolated mesh that is three times as fine, extrapolated from 0.15 eV of smearing to none, each with a search for lower electronic and magnetic states at 0.29 Å⁻¹. PBEsol and RPBE take those structures, scaled to their own volumes of the crystal. The smooth cutoff's middle is 360 eV in r²SCAN and 360 eV in the others. Each energy is corrected to zero pressure, by r²SCAN's stress and bulk modulus. The vibrations of the saddle of hop 2 were run separately, in 7 minutes on an H100, and aren't among its listed runs.", "lab_check": "This method missed its lab check. The main method differed from the measured values of 12 energies of vacancies' formation and migration by 12% on average; 5 elements' activation energies of self-diffusion by 3% on average; 5 elements' diffusion coefficients at high temperatures by a factor of 6.9 on average (all too low); 7 tracers' activation energies in compounds by 27% on average (5 too high); and 4 tracers' diffusion coefficients in compounds by a factor of 110 on average (all too low). Those are in Al, Co, Cu, Mo, MoSi2, Ni2Si, Ni3Al, NiAl, TiAl and W, and we found no firm value for Ru, Rh or Ir. Only the compounds' tracers were outside our limits. Compounds were taken as exactly stoichiometric, though a slight excess of one element can move their energies by more than these misses.", "our_tests": "In r²SCAN, in five or six crystals of high symmetry, cells of over twice the size moved 24 single defects' formation energies by 2% on average (0.13 eV at most), and 10 vacancies' barriers by 2% (0.08 eV). One of those cells' 9 searches for an interstitial missed its lowest form, by 0.2 eV. Denser k-points moved such energies by under 1% on average, and prefactors by up to threefold. A second search, on another potential, repeated 20 of 20 defects' barriers, and VASP's single points differed on 13 by under 1% on average (0.04 eV at most). A search can still miss a lower form or route. ", "about": "As this defect travels it carries 1 Al atom with it. A migration barrier is the highest saddle of the lowest route found on which the defect advances without end, over the lowest form that has the same atoms, which needn't lie on that route. How much it carries depends on its number too, so the activation energy adds its formation energy, with atoms taken from or given to the bulk. That is an effective energy at 300 °C, with the chemical potentials that the bulk's single defects set at the exact composition. Rates are from classical harmonic transition-state theory, with the forms in equilibrium with each other, and are poor for barriers under about 0.15 eV. All methods use r²SCAN's vibrations of all the free atoms, in which any mode under 1.0 THz counts as that, but for a saddle's unstable one. Diffusion is that of a walk on the listed hops. A hop with no prefactor of its own takes that of r²SCAN's limiting one, and a form with no vibrations of its own takes the entropy of r²SCAN's lowest. The walk's count of parallel paths can be threefold off. The temperatures stand for a working chip, an accelerated test and the hottest step in making its wiring, at zero pressure. The current's force isn't calculated here. Lengths are in Å, volumes in Å³, charges in e and moments in μB. Bader charges are rough, and are left out where the program found their basins unstable.", "search": {"about": "The potential tried the extra atom's hops, alone and in exchange with a neighbour. The defect could have at most two further misplaced atoms or empty sites, within about 5 Å. It sought no saddle over 7 eV. r²SCAN screened the likely hops by single points, and refined the lowest routes by climbing-image elastic bands.", "on the potential": {"forms": 3, "elastic bands": 103}, "in r²SCAN": {"single points": 17, "relaxations": 2, "elastic bands": 3}}, "effective formation energy of its lowest form, eV": {"r²SCAN": 2.06, "PBEsol": 1.64, "RPBE": 1.72, "spread": "0.42 eV, or 23% of their mean size"}, "supercell": [[0.0, 0.0, -11.1918], [10.8328, -10.8328, -5.5959], [-10.8328, -10.8328, 5.5959]], "perfect crystal, in r²SCAN": {"Al": {}, "Ca": {}}, "forms, with energies over each method's lowest": [{"form": 1, "energy, eV": {"r²SCAN": 0.0, "PBEsol": 0.0, "RPBE": 0.0}, "in r²SCAN": {"parts": [{"part": "Al interstitial", "neighbours": {"Al": "1 at 2.61, 4 at 2.65, 4 at 2.91", "Ca": "1 at 2.75"}}], "other atoms far off any site, with that distance": [["Ca", 0.99]], "structure": {"elements, in order": "Al101Ca25", "positions": [[-2.167, -12.8379, -2.7056], [-2.1662, -15.1658, -1.3443], [-2.1678, -15.1661, -9.9651], [0.1617, -15.1658, -2.7056], [0.1907, -15.1655, -8.5533], [-0.1405, -17.1918, -6.8451], [0.017, -17.3498, -4.2659], [2.1026, -17.317, -8.3573], [2.2072, -12.9822, -2.7812], [2.2865, -15.1659, -1.2651], [2.3166, -15.1659, -9.9494], [4.3834, -15.1659, -2.8381], [4.3303, -10.8295, -8.3993], [4.31, -12.9924, -6.8765], [4.3449, -12.9919, -4.3369], [6.4954, -13.0113, -8.3999], [-6.5024, -8.6693, -2.8034], [-6.5119, -10.8198, -1.254], [-6.4858, -10.847, 1.2905], [-4.35, -10.7919, -2.7816], [-4.318, -10.8968, -8.3574], [-4.1916, -13.1405, -6.8456], [-4.3505, -12.9821, -4.2665], [-2.1655, -12.8069, -8.5541], [-2.1671, -8.6159, -2.8384], [-2.1664, -10.7128, -1.2654], [-2.1672, -10.6814, -9.9498], [0.0174, -10.7917, -2.7812], [-0.0158, -10.8966, -8.3576], [-0.1403, -13.1395, -6.8449], [0.0171, -12.9817, -4.2658], [2.1026, -13.0147, -8.3573], [2.1681, -8.6698, -2.8034], [2.1795, -10.8202, -1.2538], [2.1516, -10.8472, -9.9013], [4.3298, -10.8308, -2.8034], [4.2923, -6.5171, -8.3777], [4.3207, -8.679, -6.8499], [4.3469, -8.6519, -4.3054], [6.4826, -8.7069, -8.3776], [6.5147, -8.6021, -13.9537], [6.4929, -10.8092, -12.4726], [6.4913, -10.8449, -9.933], [8.6667, -10.8932, -13.9627], [-2.167, -17.4936, -2.7056], [8.6663, -8.7862, -6.8616], [8.6656, -8.8182, -15.5461], [0.0175, -19.5398, -2.7813], [2.2071, -17.3495, -2.7812], [-8.6531, -8.6787, 4.3421], [-8.6811, -8.6518, -4.3054], [-6.5027, -8.6682, 2.7926], [4.3927, -15.1658, -8.367], [-6.5227, -6.5064, -1.2806], [-6.4878, -6.5072, 1.259], [-4.3374, -6.4874, -2.804], [-4.3212, -6.5042, -8.3999], [-4.3397, -8.6895, -6.8765], [-4.3414, -8.6539, -4.3369], [-2.1662, -8.6058, -8.3669], [-2.1668, -4.333, -2.8126], [-2.1658, -6.4849, -1.2822], [-2.1669, -6.4817, -9.9366], [0.0053, -6.4874, -2.8042], [-0.0123, -6.5043, -8.4002], [0.0074, -8.6896, -6.8766], [0.0071, -8.654, -4.337], [2.1703, -8.6685, -8.3994], [2.106, -4.3331, -2.7709], [2.1908, -6.5068, -1.2808], [2.1543, -6.5075, -9.933], [4.3976, -6.4842, -2.7621], [-6.5405, -12.9818, -2.7817], [4.2135, -4.3331, -6.862], [4.1804, -4.3331, -4.3548], [-4.4938, -15.1658, -2.7059], [-4.5277, -15.1655, -8.5553], [6.6417, -6.3581, -12.4417], [6.4825, -6.5168, -9.8626], [-2.1654, -17.5258, -8.5549], [6.5115, -12.9946, -13.996], [-4.3183, -4.3329, -6.8779], [-4.3157, -4.333, -4.3406], [-2.1664, -4.3331, -8.4084], [8.6657, -10.883, -8.4346], [-2.1658, -2.181, -1.2822], [-2.1668, -2.1845, -9.9366], [0.0053, -2.1785, -2.8043], [-0.0122, -2.1617, -8.4003], [-0.0142, -4.3329, -6.8781], [-0.0182, -4.3329, -4.3408], [2.1166, -4.3331, -8.4347], [-8.6645, -10.829, 2.7924], [2.1909, -2.1593, -1.2808], [2.1543, -2.1588, -9.9331], [-6.4353, -13.0147, 2.8337], [-0.0158, -19.435, -8.3578], [0.0076, 0.0236, -6.8767], [0.0072, -0.012, -4.3371], [-8.6623, -10.8306, -2.8036], [-2.1698, -15.167, -7.3532], [0.019, -17.3519, -0.0336], [2.1799, -15.1658, -5.5668], [4.3691, -12.9697, -11.1974], [-6.4787, -10.8533, -5.6114], [-4.3528, -12.9795, -0.034], [-2.1665, -10.8191, -5.5667], [0.0189, -12.9799, -0.0332], [2.146, -10.8534, -5.6114], [4.3541, -8.6455, -11.2073], [6.4696, -10.8692, -5.6018], [8.6663, -8.68, -11.1626], [-8.6868, -8.6453, -0.0155], [-6.4636, -6.5291, -5.6015], [-4.3629, -8.6298, -0.0058], [-2.1666, -6.5074, -5.6051], [0.0298, -8.6299, -0.0059], [2.1302, -6.5296, -5.602], [4.3195, -4.333, -11.1623], [6.4799, -6.5195, -5.6301], [-4.3409, -4.333, -0.0094], [-2.1666, -2.1585, -5.6052], [0.0082, -4.3331, -0.0093], [2.1303, -2.1364, -5.6021], [0.0301, -0.0363, -0.0061], [-2.1656, -15.1655, -4.6012]]}}}, {"form": 2, "energy, eV": {"r²SCAN": 0.35, "PBEsol": 0.39, "RPBE": 0.36}, "in r²SCAN": {"parts": [{"part": "Al interstitial", "neighbours": {"Al": "4 at 2.58, 2 at 2.77", "Ca": "2 at 2.77"}}], "other atoms far off any site, with that distance": [["Ca", 0.61], ["Ca", 0.6]]}}], "hops, with energies likewise": [{"hop": 1, "from form": 1, "to form": 1, "moves": ["Al goes 2.31 Å, from off the sites to Al's site", "Al goes 2.31 Å, from Al's site to off the sites"], "saddle, eV": {"r²SCAN": 0.37, "PBEsol": 0.56, "RPBE": 0.39}, "r²SCAN Vineyard prefactor from form 1, THz": 0.83}, {"hop": 2, "from form": 1, "to form": 1, "moves": ["Al goes 2.35 Å, from off the sites to Al's site", "Al goes 2.34 Å, from Al's site to off the sites"], "saddle, eV": {"r²SCAN": 0.55, "PBEsol": 0.63, "RPBE": 0.53}, "r²SCAN Vineyard prefactor from form 1, THz": 1.1}, {"hop": 3, "from form": 2, "to form": 1, "moves": ["Al goes 2.79 Å", "Ca goes 1.16 Å, from Ca's site to off the sites"], "saddle, eV": {"r²SCAN": 0.73, "PBEsol": 0.6, "RPBE": 0.6}, "r²SCAN Vineyard prefactor from form 1, THz": 8.0}], "directions": {"in the basal plane": {"the hops in one period of r²SCAN's route, each in some orientation and sense": [1], "limiting hop": {"r²SCAN": 1, "PBEsol": 1, "RPBE": 1}, "migration barrier, eV": {"r²SCAN": 0.37, "PBEsol": 0.56, "RPBE": 0.39, "spread": "0.19 eV, or 42% of their mean size"}, "activation energy, with its formation, eV": {"r²SCAN": 2.44, "PBEsol": 2.2, "RPBE": 2.11, "spread": "0.32 eV, or 14% of their mean size"}, "r²SCAN migration volume": 9.5, "rates": {"r²SCAN unstable mode, i THz": 0.6, "r²SCAN Vineyard prefactor from form 1, in the fixed cell, THz": 0.83, "prefactor with thermal expansion, as used, THz": 6.2, "log10 of the passages over one such saddle each way, per second, over the number of defects in the lowest form": {"100 °C": {"r²SCAN": 7.8, "PBEsol": 5.3, "RPBE": 7.5, "spread": 2.5}, "300 °C": {"r²SCAN": 9.5, "PBEsol": 7.9, "RPBE": 9.3, "spread": 1.6}, "400 °C": {"r²SCAN": 10.0, "PBEsol": 8.6, "RPBE": 9.8, "spread": 1.4}}}, "log10 of the defect's own diffusion coefficient at 300 °C, in cm²/s": {"r²SCAN": -5.2, "PBEsol": -6.7, "RPBE": -5.4}, "limiting saddle, in r²SCAN": {"moving atoms": [{"element": "Al", "off the straight line": 0.08, "neighbours": {"Al": "1 at 2.41, 1 at 2.45, 2 at 2.56, 2 at 2.64", "Ca": "1 at 2.99"}}, {"element": "Al", "off the straight line": 0.08, "neighbours": {"Al": "1 at 2.41, 1 at 2.45, 2 at 2.56, 2 at 2.64", "Ca": "1 at 2.99"}}], "structure": {"elements, in order": "Al101Ca25", "positions": [[-2.1606, -12.9665, -2.8187], [-2.2266, -15.1659, -1.3578], [-2.5603, -15.1657, -10.0692], [-0.0003, -15.1658, -2.7648], [1.2047, -15.1659, -8.0307], [0.0, -17.2553, -6.9663], [-0.0002, -17.2905, -4.379], [2.4043, -17.4, -8.4062], [2.1602, -12.9663, -2.8183], [2.2262, -15.1659, -1.3576], [2.5594, -15.1658, -10.0687], [4.4487, -15.1658, -2.8078], [4.3708, -10.8397, -8.4166], [4.4514, -12.9532, -6.8088], [4.4001, -12.9487, -4.2732], [6.5502, -12.9921, -8.4078], [-6.4619, -8.6592, -2.8208], [-6.5312, -10.7953, -1.2753], [-6.5341, -10.8134, 1.2608], [-4.3327, -10.7994, -2.7602], [-4.3711, -10.8397, -8.4167], [-4.4519, -12.9532, -6.809], [-4.4002, -12.9488, -4.2736], [-2.4044, -12.9327, -8.4057], [-2.1582, -8.6825, -2.7867], [-2.1347, -10.8565, -1.2655], [-2.1633, -10.8327, -9.9273], [-0.0002, -10.8828, -2.819], [0.0, -10.8282, -8.3792], [0.0001, -13.0765, -6.9662], [-0.0001, -13.0411, -4.3789], [2.4043, -12.9317, -8.4062], [2.158, -8.6823, -2.7869], [2.1345, -10.8561, -1.2657], [2.1631, -10.8321, -9.9276], [4.3326, -10.7992, -2.76], [4.2715, -6.5088, -8.3621], [4.3016, -8.7036, -6.8711], [4.2987, -8.6854, -4.335], [6.5001, -8.6994, -8.356], [6.4618, -8.6593, -14.0126], [6.5311, -10.7953, -12.4669], [6.5339, -10.8133, -9.9308], [8.6859, -10.824, -13.9941], [-2.1606, -17.3652, -2.8187], [8.6981, -8.6425, -6.8614], [8.6695, -8.6661, -15.5232], [-0.0002, -19.4488, -2.8191], [2.1602, -17.3655, -2.8184], [-8.6983, -8.6428, 4.3302], [-8.6696, -8.6668, -4.3318], [-6.5001, -8.6997, 2.8358], [4.4528, -15.1658, -8.2798], [-6.3814, -6.5458, -1.213], [-6.4326, -6.5501, 1.3227], [-4.2825, -6.5068, -2.812], [-4.2715, -6.5088, -8.3619], [-4.3016, -8.7037, -6.8711], [-4.2988, -8.6855, -4.335], [-2.1468, -8.6748, -8.3982], [-2.1246, -4.3331, -2.7765], [-2.1412, -6.5083, -1.2668], [-2.1421, -6.5084, -9.9204], [-0.0001, -6.4969, -2.8106], [-0.0001, -6.5052, -8.3761], [-0.0001, -8.677, -6.8535], [-0.0001, -8.6875, -4.3158], [2.1467, -8.6746, -8.3981], [2.1246, -4.3331, -2.7766], [2.1409, -6.5083, -1.2668], [2.1419, -6.5084, -9.9204], [4.2821, -6.5067, -2.8122], [-6.5613, -12.9901, -2.7662], [4.2686, -4.3331, -6.8466], [4.2705, -4.333, -4.3082], [-4.4484, -15.1658, -2.8084], [-4.4533, -15.1659, -8.28], [6.3809, -6.5458, -12.4049], [6.4325, -6.55, -9.8695], [-2.4045, -17.3988, -8.4057], [6.5613, -12.9902, -13.9577], [-4.2685, -4.3331, -6.8463], [-4.2707, -4.333, -4.3078], [-2.1413, -4.333, -8.4073], [8.6746, -10.8165, -8.3826], [-2.1412, -2.1579, -1.2668], [-2.1421, -2.1576, -9.9204], [-0.0001, -2.1691, -2.8106], [0.0, -2.161, -8.3762], [-0.0001, -4.3331, -6.8663], [0.0, -4.333, -4.3333], [2.1412, -4.333, -8.4073], [-8.6748, -10.8167, 2.809], [2.141, -2.158, -1.2669], [2.1419, -2.1577, -9.9204], [-6.5506, -12.9921, 2.7836], [0.0001, -19.5035, -8.3793], [-0.0001, 0.0108, -6.8536], [-0.0002, 0.0215, -4.3158], [-8.6861, -10.8243, -2.8023], [-1.2008, -15.1658, -8.035], [-0.0002, -17.1577, 0.3124], [2.3631, -15.1658, -5.277], [4.4317, -12.9335, -11.2693], [-6.5429, -10.7999, -5.5882], [-4.432, -12.9333, -0.0778], [-2.1606, -10.8519, -5.5861], [-0.0001, -13.174, 0.3122], [2.1605, -10.8518, -5.5859], [4.2899, -8.6991, -11.184], [6.5428, -10.7997, -5.5882], [8.6722, -8.647, -11.1821], [-8.6723, -8.6471, 0.01], [-6.401, -6.5655, -5.6734], [-4.2899, -8.6992, 0.0077], [-2.1442, -6.5184, -5.5936], [-0.0002, -8.6898, -0.0045], [2.1441, -6.5184, -5.5936], [4.2857, -4.3331, -11.1636], [6.4009, -6.5655, -5.6736], [-4.2859, -4.333, 0.0282], [-2.1442, -2.1477, -5.5935], [-0.0001, -4.3331, 0.006], [2.1441, -2.1477, -5.5937], [-0.0002, 0.0237, -0.0045], [-2.3629, -15.1658, -5.2804]]}}}, "along c": {"the hops in one period of r²SCAN's route, each in some orientation and sense": [3, 2, 3], "limiting hop": {"r²SCAN": 3, "PBEsol": 2, "RPBE": 3}, "migration barrier, eV": {"r²SCAN": 0.73, "PBEsol": 0.63, "RPBE": 0.6, "spread": "0.12 eV, or 19% of their mean size"}, "activation energy, with its formation, eV": {"r²SCAN": 2.79, "PBEsol": 2.28, "RPBE": 2.32, "spread": "0.51 eV, or 21% of their mean size"}, "r²SCAN migration volume": 2.1, "rates": {"r²SCAN unstable mode, i THz": 1.8, "r²SCAN Vineyard prefactor from form 1, in the fixed cell, THz": 8.0, "modes too soft to be harmonic, which count as 1.0 THz, with a slightly unstable one negative": [0.6], "prefactor with thermal expansion, as used, THz": 12.0, "prefactor in a method with another limiting hop or lowest form, from r²SCAN's vibrations of those, with thermal expansion, as used, THz": {"PBEsol": 5.3}, "log10 of the passages over one such saddle each way, per second, over the number of defects in the lowest form": {"100 °C": {"r²SCAN": 3.3, "PBEsol": 4.1, "RPBE": 4.9, "spread": 1.6}, "300 °C": {"r²SCAN": 6.7, "PBEsol": 7.1, "RPBE": 7.8, "spread": 1.1}, "400 °C": {"r²SCAN": 7.7, "PBEsol": 8.0, "RPBE": 8.6, "spread": 0.9}}}, "log10 of the defect's own diffusion coefficient at 300 °C, in cm²/s": {"r²SCAN": -7.8, "PBEsol": -7.2, "RPBE": -6.8}, "limiting saddle, in r²SCAN": {"moving atoms": [{"element": "Al", "off the straight line": 0.26, "neighbours": {"Al": "1 at 2.46, 2 at 2.56, 4 at 2.98", "Ca": "1 at 2.65"}}, {"element": "Ca", "off the straight line": 0.41, "neighbours": {"Al": "1 at 2.65, 1 at 2.86, 2 at 2.94, 2 at 3.08, 2 at 3.31, 2 at 3.33, 1 at 3.44, 1 at 3.49"}}], "structure": {"elements, in order": "Al101Ca25", "positions": [[-2.1663, -12.9844, -2.7667], [-2.1666, -15.2488, -1.3427], [-2.1664, -15.1032, -9.9367], [0.1002, -15.2021, -2.7953], [-0.0956, -15.1498, -8.2621], [-0.0082, -17.3493, -6.7493], [0.1007, -17.5323, -4.1743], [2.1039, -17.3442, -8.3696], [2.0566, -13.0087, -2.8557], [2.1789, -15.1198, -1.2317], [2.0877, -15.1733, -9.8784], [4.3326, -15.1921, -2.7818], [4.32, -10.8279, -8.3888], [4.3518, -12.972, -6.8375], [4.2869, -13.0321, -4.2967], [6.5131, -13.045, -8.3635], [-6.505, -8.6277, -2.7984], [-6.4736, -10.828, -1.3329], [-6.5203, -10.812, 1.2091], [-4.3185, -10.9489, -2.9057], [-4.332, -10.6211, -8.546], [-4.4549, -12.7625, -7.0517], [-4.1775, -13.1224, -4.5044], [-2.1668, -12.6849, -8.7763], [-2.1662, -8.5983, -2.868], [-2.1668, -10.7532, -1.3764], [-2.1663, -10.5318, -10.0723], [-0.0146, -10.9482, -2.9052], [-0.001, -10.6219, -8.5452], [0.1201, -12.7636, -7.0506], [-0.1543, -13.1219, -4.5031], [2.2866, -12.9675, -8.4663], [2.1724, -8.628, -2.7983], [2.14, -10.828, -1.3322], [2.1871, -10.8124, -9.9821], [4.3354, -10.8544, -2.7881], [4.2453, -6.4878, -8.3169], [4.3096, -8.6762, -6.833], [4.3299, -8.6876, -4.3014], [6.5153, -8.8338, -8.2687], [6.471, -8.6458, -13.9291], [6.4878, -10.8346, -12.4361], [6.4896, -10.9022, -9.8997], [8.6658, -10.8528, -13.9307], [-2.1662, -17.6384, -2.6431], [8.666, -8.8349, -6.707], [8.6665, -8.6498, -15.3847], [-0.0161, -19.6668, -2.6727], [2.255, -17.3207, -2.721], [-8.6431, -8.6763, 4.3587], [-8.6624, -8.6877, -4.3015], [-6.5137, -8.6572, 2.7691], [4.3089, -15.1091, -8.4078], [-6.5355, -6.4398, -1.2945], [-6.4982, -6.4919, 1.2483], [-4.3475, -6.5202, -2.8099], [-4.3263, -6.4383, -8.4251], [-4.3665, -8.5774, -6.8777], [-4.3555, -8.6986, -4.3358], [-2.1667, -8.5383, -8.3696], [-2.1663, -4.2942, -2.8078], [-2.1668, -6.4559, -1.3044], [-2.1663, -6.4586, -9.9598], [0.014, -6.52, -2.8099], [-0.0064, -6.4383, -8.4252], [0.0331, -8.5773, -6.8777], [0.0231, -8.6983, -4.3358], [2.1803, -8.6572, -8.4226], [2.1911, -4.2763, -2.8122], [2.202, -6.4399, -1.2947], [2.1657, -6.492, -9.9435], [4.3955, -6.5111, -2.7739], [-6.3888, -13.0088, -2.8565], [4.3208, -4.2866, -6.8279], [4.4126, -4.3401, -4.2828], [-4.4331, -15.2019, -2.7957], [-4.2371, -15.1494, -8.262], [6.5075, -6.5163, -12.3453], [6.3997, -6.6993, -9.7703], [-2.1667, -17.2396, -8.2904], [6.4793, -12.9903, -13.9758], [-4.3358, -4.3113, -6.8565], [-4.3442, -4.3583, -4.3193], [-2.1668, -4.3377, -8.378], [8.6663, -10.8892, -8.3742], [-2.1669, -2.1737, -1.2293], [-2.1663, -2.1738, -9.8847], [-0.0141, -2.212, -2.7677], [0.0209, -2.1575, -8.3801], [0.0025, -4.3113, -6.8567], [0.0115, -4.3581, -4.3195], [2.1668, -4.3594, -8.3778], [-8.653, -10.8278, 2.8027], [2.1471, -2.1392, -1.2418], [2.2133, -2.1994, -9.8928], [-6.621, -12.967, 2.7247], [0.0291, -19.4785, -8.3334], [0.011, -0.0017, -6.8404], [0.0101, -0.0693, -4.304], [-8.6693, -10.8545, -2.7882], [-2.1681, -13.8135, -6.5917], [-0.0116, -17.3607, 0.0531], [2.1389, -15.1554, -5.6139], [4.3206, -13.0004, -11.2122], [-6.4974, -10.8399, -5.5668], [-4.323, -12.9532, -0.0324], [-2.1665, -10.7116, -5.6841], [-0.0101, -12.9536, -0.0325], [2.164, -10.84, -5.5669], [4.3086, -8.6937, -11.2088], [6.473, -10.8659, -5.5073], [8.666, -8.7406, -11.1427], [-8.6417, -8.6936, -0.0172], [-6.522, -6.4845, -5.5635], [-4.3876, -8.5914, -0.105], [-2.1665, -6.488, -5.5874], [0.0546, -8.5913, -0.1048], [2.1892, -6.4843, -5.5635], [4.3607, -4.3224, -11.2105], [6.5114, -6.5278, -5.5428], [-4.3452, -4.3193, -0.0027], [-2.1666, -2.1819, -5.5902], [0.0121, -4.3193, -0.0029], [2.1789, -2.1675, -5.6167], [0.0265, -0.0331, 0.0886], [-2.1658, -15.7647, -4.7975]]}}}}, "for reference, copper's vacancy, calculated alike": {"migration barrier, eV": {"r²SCAN": 0.81, "PBEsol": 0.82, "RPBE": 0.69}, "activation energy, with its formation, eV": {"r²SCAN": 1.96, "PBEsol": 2.07, "RPBE": 1.68}}, "run_times": ["r²SCAN relaxation of the crystal, and its stresses in each functional, in our DFT code (5 atoms): 65 s on 16 vCPUs (AMD EPYC).", "r²SCAN relaxation in our DFT code, 2 runs (125 to 126 atoms): 7 s each on one H200.", "r²SCAN single point, with a search for lower electronic states, in our DFT code (125 atoms): 16 s on one H200.", "PBEsol single point, with a search for lower electronic states, in our DFT code (125 atoms): 11 s on one H200.", "RPBE single point, with a search for lower electronic states, in our DFT code (125 atoms): 11 s on one H200.", "r²SCAN vibrations in our DFT code, 2 runs (125 atoms): 11 to 12 s each on one H200.", "search for forms and paths on a learned potential (126 atoms): 1,178 s on 16 vCPUs (Intel Xeon).", "r²SCAN single points on proposed structures in our DFT code, 3 runs (126 atoms): 99 to 395 s each on 16 vCPUs (AMD EPYC, Intel Xeon).", "r²SCAN relaxation in our DFT code (126 atoms): 8 s on one H100.", "r²SCAN climbing-image elastic band in our DFT code, 3 runs (126 atoms): 21 to 23 s each on one H100.", "r²SCAN single point, with a search for lower electronic states, in our DFT code, 2 runs (126 atoms): 16 to 22 s each on one H100.", "PBEsol single point, with a search for lower electronic states, in our DFT code, 4 runs (126 atoms): 13 to 17 s each on one H100.", "RPBE single point, with a search for lower electronic states, in our DFT code, 4 runs (126 atoms): 13 to 21 s each on one H100.", "r²SCAN single point, with a search for lower electronic states, in our DFT code, 3 runs (126 atoms): 206 to 549 s each on 16 vCPUs (AMD EPYC, Intel Xeon).", "r²SCAN vibrations, for some of the atoms, in our DFT code, 10 runs (126 atoms): 69 to 89 s each on one H100.", "RPBE single point, with a search for lower electronic states, in our DFT code (126 atoms): 263 s on 16 vCPUs (AMD EPYC).", "PBEsol single point, with a search for lower electronic states, in our DFT code (126 atoms): 94 s on 16 vCPUs (AMD EPYC)."]}